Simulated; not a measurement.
{"material": "Fm-3m BaS(100) on F-43m YNiBi(100)", "family": "junctions of semiconductors and insulators", "design": {"substrate": "YNiBi", "film": "BaS", "fit": 1}, "method": "One abrupt interface between two stoichiometric slabs in vacuum, at 0 K, with the film strained to the substrate. Indices are on the axes of each space group's standard setting. Each crystal was relaxed beforehand in r²SCAN+rVV10 in VASP. The learned potential PET-MAD ranked its faces and endings, and with D3 chose the arrangement, and but for magnetic metals and some other magnets set the film's thinning and inner displacements and each slab's far face, which DFT holds as they are. r²SCAN+rVV10 in our DFT code (PAW, 480 eV, dipole correction) relaxed up to 6 Å on each side of the interface, and the same atoms of each slab alone, for up to three pairs of endings. The values are those of the pair with the highest work of separation less the cost of its two cuts, which is the potential's less what the bare slabs gain in DFT. Band edges are those of the unstrained bulk crystals in HSE06, plus any spin–orbit shift from r²SCAN in VASP, lined up by the atoms' potentials in each slab's middle, and followed to the interface along any field there.", "check_against_measurements": {"summary": "The valence offsets were compared with published measurements on 103 pairs, whatever face was measured, and the conduction offsets on 40, many of them derived from measured gaps. They were 0.91 and 0.93 eV off (root mean square). Half of the valence offsets were within 0.38 eV, but 19 missed by over 1 eV, and the worst by 3.9 eV. Sorted afterwards, those with a face that is said to be made neutral by a partly filled plane, or with a warning of a field, did no better than predicting no change, and those with a gap of over 6 eV were about 1.2 eV off. The work and the dipole are unchecked. About a fifth of the library was added after this comparison: most of its magnets, ordered alloys and semimetals, every crystal of over 24 atoms, and those with Pr, Nd or a noble gas.", "properties": {"valence offset": {"bar": "missed, with a mean error in a change of 0.92 eV, against a bar of 0.35 and 1.76 for predicting no change", "least_change_taken_as_resolved": "0.95 eV"}, "conduction offset": {"bar": "missed, with a mean error in a change of 0.70 eV, against a bar of 0.35 and 1.42 for predicting no change", "least_change_taken_as_resolved": "0.95 eV"}}}, "known_limit": "Our DFT code often warns that a k-mesh, which is shifted off Γ, lacks the crystal's symmetry. For 107 bulk crystals with that warning, the HSE06 gaps were within 0.1 eV of VASP's. Its effect on the slabs is untested.", "warnings": ["Spin–orbit coupling may close or invert YNiBi's gap, which these edges don't allow for, so they may be out by a few tenths of an eV.", "Nothing tests how far the two crystals would react in time, or whether this interface could be grown. Other faces, endings or oxygen contents can give very different values."], "caution": "Some of these results are doubtful; see the notes after them.", "substrate": {"formula": "YNiBi", "space_group": "F-43m", "lattice_lengths_A": [6.427, 6.427, 6.427], "face": "(100)", "cells_in_the_ending": 2, "outer_planes_before_relaxing": "Ni, Y₂Bi₂ at 1.6 Å", "on_the_relaxed_bare_face": "each element's outermost atom lies at a depth of 0.0 Å for Ni, 1.0 Å for Bi and 1.2 Å for Y", "hse06_gap_eV": 0.22, "r2scan_rvv10_gap_without_spin_orbit_coupling_eV": 0.3, "spin_orbit_coupling_included": true, "bare_ionisation_energy_eV": 3.66, "bare_electron_affinity_eV": 3.44}, "film": {"formula": "BaS", "space_group": "Fm-3m", "lattice_lengths_A": [6.388, 6.388, 6.388], "face": "(100)", "cells_in_the_ending": 1, "outer_planes_before_relaxing": "BaS, BaS at 3.2 Å", "on_the_relaxed_bare_face": "each element's outermost atom lies at a depth of 0.0 Å for Ba and 0.0 Å for S", "note": "The lattice lengths are the unstrained crystal's, and the bare levels the strained film's.", "hse06_gap_eV": 3.07, "r2scan_rvv10_gap_without_spin_orbit_coupling_eV": 2.5, "spin_orbit_coupling_included": true, "bare_ionisation_energy_eV": 4.99, "bare_electron_affinity_eV": 1.92}, "fit": "2 cells of BaS(100) on 2 of YNiBi(100), with [010] along [001], in 41.3 Å² and 66 atoms; the film is strained by +0.6% and +0.6% in the plane and +0.0% along its normal", "values": {"valence_offset_eV": -3.12, "conduction_offset_eV": -0.27, "work_of_separation_J_per_m2": 1.32, "shortest_distance_across_A": 2.46, "interface_dipole_eV": -1.79, "alignment": "a broken gap (type III), with the lower conduction edge in BaS and the higher valence edge in YNiBi"}, "standard_errors": {"valence_offset_eV": 0.2, "conduction_offset_eV": 0.2, "interface_dipole_eV": 0.2}, "definitions": {"valence_offset_eV": "The film's valence edge less the substrate's.", "conduction_offset_eV": "The film's conduction edge less the substrate's.", "work_of_separation_J_per_m2": "The energy to part the interface into two relaxed slabs, with the film still strained.", "shortest_distance_across_A": "The shortest distance between an atom of the substrate and one of the film.", "interface_dipole_eV": "How far joining raises the film's levels against the substrate's, from where a common vacuum level puts them.", "standard_errors": "Rough allowances for tied endings, a field in a slab, charge in r²SCAN's bands or a semimetal's gap on the k-mesh. They aren't statistical, and leave out the method's own error."}, "search": ["the learned potential PET-MAD, with D3's dispersion, relaxed 32 placings, and has a work of separation of 1.32 J/m² for this one", "YNiBi(100) is made neutral by a partly filled outer plane, and ends, before relaxing and in 2 cells of its face, in Ni, Y₂Bi₂ at 1.6 Å", "BaS ends, before relaxing and in one cell of its face, in BaS, BaS at 3.2 Å"], "other_endings": [], "bonding": "shortest distance across 2.46 Å (S–Ni, the film's atom first); contacts within 1.17 times their covalent radii and 0.7 Å of both atoms' shortest: S–Ni 4.8 per nm² at 2.46 Å, S–Y 4.8 per nm² at 2.85 Å, Ba–Ni 4.8 per nm² at 3.04 Å, Ba–Bi 4.8 per nm² at 3.39 Å", "structure": {"cell_A": [[4.545, 4.545, 0.0], [-4.545, 4.545, 0.0], [0.0, 0.0, 53.76]], "symbols": "Ni Y Bi Y Bi Ni Ni Y Bi Y Bi Ni Ni Y Bi Y Bi Ni Ni Y Bi Y Bi Ni Ni Y Bi Y Bi Ni Ni Y Bi Y Bi Ni Ni Y Bi Y Bi Ni Ba S Ba S Ba S Ba S Ba S Ba S Ba S Ba S Ba S Ba S Ba S Ba S", "substrate_atoms": 42, "positions_from_the_learned_potential_A": [[-2.27, 4.55, 7.1], [4.52, 4.55, 8.32], [2.27, 6.78, 8.18], [0.02, 4.55, 8.32], [2.27, 2.32, 8.18], [0.0, 6.82, 9.87], [0.0, 2.28, 9.87], [-2.27, 6.82, 11.45], [-0.0, 4.55, 11.49], [-2.27, 2.28, 11.46], [-0.0, 0.0, 11.49], [-2.27, 4.54, 13.08], [2.27, 4.54, 13.08], [0.0, 0.0, 14.68], [-2.27, 2.27, 14.68], [0.0, 4.54, 14.68], [2.27, 2.27, 14.68], [0.0, 6.82, 16.29], [0.0, 2.27, 16.29], [2.27, 2.27, 17.9], [0.0, 4.54, 17.9], [-2.27, 2.27, 17.9], [0.0, 0.0, 17.9], [-2.27, 4.54, 19.5], [2.27, 4.54, 19.5], [0.0, 0.0, 21.11], [-2.27, 2.27, 21.11], [0.0, 4.54, 21.11], [2.27, 2.27, 21.11], [0.0, 6.82, 22.72], [0.0, 2.27, 22.72], [2.26, 2.27, 24.3], [-0.0, 4.55, 24.34], [-2.27, 2.27, 24.3], [-0.0, 9.08, 24.34], [-2.27, 4.54, 25.92], [2.27, 4.54, 25.93], [-0.01, 9.02, 27.65], [-2.24, 2.27, 27.45], [-0.01, 4.6, 27.65], [2.23, 2.27, 27.46], [-0.0, 2.27, 29.05], [-0.0, 9.06, 46.66], [2.27, 6.79, 46.66], [2.27, 6.8, 43.53], [-0.01, 9.07, 43.54], [-0.01, 9.06, 40.33], [2.26, 6.79, 40.33], [2.26, 6.79, 37.14], [-0.01, 9.06, 37.14], [-0.01, 0.02, 33.98], [2.23, 6.8, 33.95], [2.08, 6.8, 30.86], [-0.01, 0.24, 30.49], [-0.0, 4.52, 46.66], [-2.28, 6.79, 46.66], [-2.28, 6.8, 43.53], [-0.01, 4.52, 43.54], [-0.01, 4.52, 40.33], [-2.28, 6.79, 40.33], [-2.28, 6.79, 37.14], [-0.01, 4.52, 37.14], [-0.01, 4.48, 33.98], [-2.24, 6.8, 33.95], [-2.1, 6.8, 30.86], [-0.01, 4.28, 30.49]], "relaxed_positions_A": [[-2.27, 4.55, 7.1], [4.52, 4.55, 8.32], [2.27, 6.78, 8.18], [0.02, 4.55, 8.32], [2.27, 2.32, 8.18], [0.0, 6.82, 9.87], [0.0, 2.28, 9.87], [-2.27, 6.82, 11.45], [-0.0, 4.55, 11.49], [-2.27, 2.28, 11.46], [-0.0, 0.0, 11.49], [-2.27, 4.54, 13.08], [2.27, 4.54, 13.08], [0.0, 0.0, 14.68], [-2.27, 2.27, 14.68], [0.0, 4.54, 14.68], [2.27, 2.27, 14.68], [0.0, 6.82, 16.29], [0.0, 2.27, 16.29], [2.27, 2.27, 17.9], [0.0, 4.54, 17.9], [-2.27, 2.27, 17.9], [0.0, 0.0, 17.9], [-2.27, 4.54, 19.5], [2.27, 4.54, 19.5], [0.0, 0.0, 21.11], [-2.27, 2.27, 21.11], [0.0, 4.54, 21.11], [2.27, 2.27, 21.11], [0.0, 6.82, 22.72], [0.0, 2.27, 22.72], [2.26, 2.27, 24.3], [-0.0, 4.55, 24.35], [-2.26, 2.27, 24.3], [-0.0, 9.08, 24.35], [-2.27, 4.54, 25.94], [2.27, 4.54, 25.94], [-0.0, 9.02, 27.66], [-2.22, 2.27, 27.46], [-0.0, 4.61, 27.66], [2.21, 2.27, 27.46], [-0.0, 2.27, 29.07], [-0.0, 9.07, 46.63], [2.27, 6.8, 46.63], [2.27, 6.8, 43.51], [-0.01, 9.08, 43.51], [-0.01, 9.07, 40.3], [2.27, 6.8, 40.3], [2.27, 6.8, 37.11], [-0.01, 9.07, 37.11], [-0.01, 0.03, 33.94], [2.23, 6.8, 33.94], [2.07, 6.81, 30.84], [-0.0, 0.26, 30.49], [-0.0, 4.53, 46.63], [-2.28, 6.8, 46.63], [-2.27, 6.8, 43.51], [-0.01, 4.53, 43.51], [-0.01, 4.53, 40.3], [-2.28, 6.8, 40.3], [-2.28, 6.8, 37.11], [-0.01, 4.53, 37.11], [-0.01, 4.48, 33.94], [-2.25, 6.8, 33.95], [-2.08, 6.81, 30.84], [-0.0, 4.27, 30.49]], "largest_force_eV_per_A": 0.032}, "notes_on_the_results": {"warnings": ["YNiBi's bare levels, and so the dipole, are those of its partly filled plane, and may be far from a real surface's. So may the line-up, where the crystals hardly bond.", "The slab of BaS carries a field, by which its levels are put 0.14 eV lower at the interface than in its middle. The values are less sure for that.", "In r²SCAN's narrower gaps the two crystals' bands overlap, so charge that passes between them may make the offsets too small."]}, "run_times": ["structure search with the learned potential PET-MAD and D3 (66 atoms): 135 s on 16 vCPUs (AMD EPYC).", "r²SCAN+rVV10 potentials and edges of a bulk crystal in our DFT code, 2 runs (2 to 3 atoms): 5 to 10 s each on 16 vCPUs (AMD EPYC).", "HSE06 band edges of a bulk crystal in our DFT code, 2 runs (2 to 3 atoms): 8 to 12 s each on 16 vCPUs (AMD EPYC).", "r²SCAN+rVV10 relaxation of a slab in our DFT code, 3 runs (24 to 66 atoms): 36 to 148 s each on 16 vCPUs (AMD EPYC, Intel Xeon).", "r²SCAN+rVV10 single point of a slab in our DFT code, 3 runs (24 to 66 atoms): 32 to 84 s each on 16 vCPUs (AMD EPYC, Intel Xeon)."]}